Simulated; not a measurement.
{"series": "Ordered monolayers: Si–H* + R–CH=CH₂ → Si–CH₂CH₂R*; Si(100)-(2×1), with one H on each dimer atom; 2.26 molecules per nm²", "what_changes": "the tail", "about": "These values are gathered from the members' own records, and the series may have further members that aren't given here. A pair of members is compared in the methods that have both. The methods disagree on it if two put it in opposite orders, each by more than any stated margin, and it's otherwise too close to tell if one is within that margin. Signs are counted likewise. A percentage is null where the mean size is within the margin. Agreement between methods doesn't show that they're right.", "quantities": [{"quantity": "the energy of the equation, per molecule, in eV", "methods_and_checks": ["Plane-wave PAW DFT in VASP 6.6.1, at 0 K with no vibrations. rev-vdW-DF2 relaxed the structures, and r²SCAN+rVV10, optB88-vdW and BEEF-vdW are single points on those. These calculations missed our marks against measured monolayers, as their changes of work function are off by 69 to 87%, mostly too negative, and their energies are unchecked. A second, harder search of 55 random layers found a packing over 0.1 eV lower for 3 of them, by up to 0.3 eV (16%). It moved their changes of work function, which depend strongly on the packing, by about 0.14 eV (12%) on average, and by up to 1.6 eV."], "members": [{"member": "R = 1H,1H,2H,2H-perfluorohexyl", "rev-vdW-DF2": -1.88, "r²SCAN+rVV10": -2.01, "optB88-vdW": -2.12, "BEEF-vdW": -1.74}, {"member": "R = 1H,1H,2H,2H-perfluorodecyl", "rev-vdW-DF2": -2.09, "r²SCAN+rVV10": -2.29, "optB88-vdW": -2.54, "BEEF-vdW": -2.08}], "agreement": {"margin": 0.1, "all methods": {"on_each_member's_sign": {"agree": 2, "disagree": 0}, "on_each_pair's_order": {"agree": 1, "disagree": 0}}, "r²SCAN+rVV10 against rev-vdW-DF2": {"on_each_member's_sign": {"agree": 2, "disagree": 0}, "on_each_pair's_order": {"agree": 1, "disagree": 0}, "mean_difference": -0.165, "mean_absolute_difference_as_percent_of_the_mean_size": 8.3, "mean_absolute_difference_in_changes_between_members_as_percent_of_their_mean_size": 33.3}, "optB88-vdW against rev-vdW-DF2": {"on_each_member's_sign": {"agree": 2, "disagree": 0}, "on_each_pair's_order": {"agree": 1, "disagree": 0}, "mean_difference": -0.345, "mean_absolute_difference_as_percent_of_the_mean_size": 17.4, "mean_absolute_difference_in_changes_between_members_as_percent_of_their_mean_size": 100.0}, "BEEF-vdW against rev-vdW-DF2": {"on_each_member's_sign": {"agree": 2, "disagree": 0}, "on_each_pair's_order": {"agree": 1, "disagree": 0}, "mean_difference": 0.075, "mean_absolute_difference_as_percent_of_the_mean_size": 3.8, "mean_absolute_difference_in_changes_between_members_as_percent_of_their_mean_size": 61.9}}}, {"quantity": "the change of work function, in eV", "methods_and_checks": ["Plane-wave PAW DFT in VASP 6.6.1, at 0 K with no vibrations. rev-vdW-DF2 relaxed the structures, and r²SCAN+rVV10, optB88-vdW and BEEF-vdW are single points on those. These calculations missed our marks against measured monolayers, as their changes of work function are off by 69 to 87%, mostly too negative, and their energies are unchecked. A second, harder search of 55 random layers found a packing over 0.1 eV lower for 3 of them, by up to 0.3 eV (16%). It moved their changes of work function, which depend strongly on the packing, by about 0.14 eV (12%) on average, and by up to 1.6 eV."], "members": [{"member": "R = 1H,1H,2H,2H-perfluorohexyl", "rev-vdW-DF2": 0.44, "r²SCAN+rVV10": 0.45, "optB88-vdW": 0.44, "BEEF-vdW": 0.44}, {"member": "R = 1H,1H,2H,2H-perfluorodecyl", "rev-vdW-DF2": -0.07, "r²SCAN+rVV10": -0.06, "optB88-vdW": -0.07, "BEEF-vdW": -0.08}], "agreement": {"margin": 0.3, "all methods": {"on_each_member's_sign": {"agree": 1, "disagree": 0, "too_close_to_tell": 1}, "on_each_pair's_order": {"agree": 1, "disagree": 0}}, "r²SCAN+rVV10 against rev-vdW-DF2": {"on_each_member's_sign": {"agree": 1, "disagree": 0, "too_close_to_tell": 1}, "on_each_pair's_order": {"agree": 1, "disagree": 0}, "mean_difference": 0.01, "mean_absolute_difference_as_percent_of_the_mean_size": null, "mean_absolute_difference_in_changes_between_members_as_percent_of_their_mean_size": 0.0}, "optB88-vdW against rev-vdW-DF2": {"on_each_member's_sign": {"agree": 1, "disagree": 0, "too_close_to_tell": 1}, "on_each_pair's_order": {"agree": 1, "disagree": 0}, "mean_difference": 0.0, "mean_absolute_difference_as_percent_of_the_mean_size": null, "mean_absolute_difference_in_changes_between_members_as_percent_of_their_mean_size": 0.0}, "BEEF-vdW against rev-vdW-DF2": {"on_each_member's_sign": {"agree": 1, "disagree": 0, "too_close_to_tell": 1}, "on_each_pair's_order": {"agree": 1, "disagree": 0}, "mean_difference": -0.005, "mean_absolute_difference_as_percent_of_the_mean_size": null, "mean_absolute_difference_in_changes_between_members_as_percent_of_their_mean_size": 2.0}}}]}